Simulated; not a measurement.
{"reaction": "RuF5 + SiH2I2 → RuF4I + SiH2FI", "what": "Exchange of ligands in the gas: F on Ru changes places with I on the Si of SiH2I2.", "about": "One reaction of two uncharged molecules in the gas. The first is a precursor for atomic layer or chemical vapour deposition, a fragment of one or the product of its earlier exchanges, and the other a co-reactant, etchant, by-product or radical that it may meet. Such reactions run where doses overlap, and are only analogues of those on a surface. The reaction was listed by rule, so the same pair may react faster in another way, and its molecules may never have been made. Each is taken as a monomer, though some, such as BH3 and many of Al's, dimerise. Formulas show which atoms are joined, and no multiple bonds.", "method": {"program": "PySCF 2.15.1, in Gaussian basis sets with density fitting. Elements beyond Kr have scalar-relativistic core potentials, and lighter ones no relativity.", "search": "The learned potential OrbMol-v2 searched each molecule's shapes, conformers and spins. It sought the path from random guesses with the bonds half made, and by drawing the free molecules together, and followed each saddle down on both sides. Isomers of one complex are taken to interconvert freely.", "structures": "The lowest few forms of each molecule and the lowest path's saddles were relaxed in ωB97X-D3(BJ), in def2-TZVP with def2-SVP on C and H. So were that path's intermediates, and the reactants' complex and the deepest one where the potential binds them by over 34 kJ/mol, in one whole spin. That functional also gave the harmonic vibrations (by finite differences), the dipoles, the Mayer bond orders and the Hirshfeld charges, whose free atoms are spherical, spin-restricted Hartree–Fock ones. A structure that is marked as repeated is ωB97X-V's instead, as are its vibrations.", "energies": "Single points on those structures in def2-TZVPD, with no counterpoise correction. ωB97M-V is the main method, and each molecule has the spin that is lowest in it. Open shells are unrestricted, and so is a singlet saddle, pair's complex or molecule with a partly filled d shell, where ωB97X-D3(BJ) finds that lower. Those states were tested for stability only in that functional, from which the others start. The d⁰ molecules of Cr, Ru and Os were tested too, unless a doubt says otherwise, but are taken as open shells only where all four functionals prefer that by 8 kJ/mol or more, since exact exchange favours it. Other singlet molecules are restricted and untested. r²SCAN has no exact exchange, and usually puts barriers too low. Spin–orbit coupling is left out, but for the levels of free O, OH and halogen atoms, which are from separate first-order PBE0 runs in our DFT code.", "CCSD(T)": "On restricted Hartree–Fock orbitals with a frozen core, in def2-TZVPP, plus MP2's change on going to def2-QZVPP. It isn't extrapolated to a complete basis. Transition metals' outer s and p shells, and the d shells of Ga to Br and In to I, are correlated in these valence bases with no counterpoise correction, which overbinds their saddles and complexes (by up to 26 kJ/mol, or 39%, in a few tests in MP2).", "thermal_terms": "Ideal gases at 1 bar, of rigid rotors with unscaled harmonic vibrations, each in one conformer. The entropy of modes under about 100 cm⁻¹ is damped by Grimme's formula. All the methods share these terms."}, "known_errors": ["Against measurements on small molecules, ωB97M-V missed three of our five marks. Its reaction enthalpies are off by 7 kJ/mol on average (8%) in 27 cases with no transition metal, which passed, and by 20 (24%) in 14 with one, which missed. Its 16 rates of abstraction are off threefold on average, which passed. Its 12 other rates are off twentyfold, and their changes between like cases by 106%, which missed. The worst are its only two of transition metals: Ti(NMe2)4 with NH3 is ten million times too slow, for no known reason, and Fe(CO)4 with H2, which changes spin, 20,000 times too fast. Its 20 activation energies are off by 7 kJ/mol (42%), which missed. In that order CCSD(T), which lacks that Ti case, is off by 6%, 16%, elevenfold, eightfold and 21%. Four more cases have no calculated rate. Nearly all the rates are of silanes and germanes, and none is of Mo, W, Ru, Rh or Ir, nor of an exchange between centres, a silylation, an addition to an oxo or a transfer of O.", "In 47 random cases with a rate, most of them small, a separate search from other random starts gave one over ten times higher in 1 (2%), by 300,000 times, and over ten times lower in 2.", "DFT refines only the potential's lowest saddle for a stage, unless that fails. "], "molecules": {"RuF5": {"spin": "quartet", "reacting_bonds": ["Ru–F 1.83 Å, order 0.89"], "charges_e": ["Ru +1.02"], "dipole_D": 0.68, "symmetry_number": 4}, "SiH2I2": {"spin": "singlet", "reacting_bonds": ["Si–I 2.41 Å, order 1.18"], "charges_e": ["Si +0.24"], "dipole_D": 0.84, "symmetry_number": 2}, "RuF4I": {"spin": "quartet", "reacting_bonds": ["Ru–I 2.48 Å, order 1.30"], "charges_e": ["Ru +0.82"], "dipole_D": 2.56, "symmetry_number": 4}, "SiH2FI": {"spin": "singlet", "reacting_bonds": ["Si–F 1.60 Å, order 1.11"], "charges_e": ["Si +0.39"], "dipole_D": 1.24, "symmetry_number": 1}}, "reaction_enthalpy_at_298_K_kJ_mol": {"ωB97M-V": -169.8, "PW6B95-D3(BJ)": -176.6, "PBE0-D3(BJ)": -162.8, "r²SCAN-D4": -161.3, "CCSD(T)": -189.9, "range": "28.6 kJ/mol, 17% of their mean size", "signs": "agree"}, "of_which_zero_point_kJ_mol": 0.7, "reaction_entropy_at_298_K_J_mol_K": 4.9, "ωB97M-V_reaction_free_energy_at_1_bar_kJ_mol": {"100 °C": -171.7, "200 °C": -172.3, "300 °C": -172.8, "400 °C": -173.3}, "paths": [{"whole_spin": "quartet", "tries": 192, "path": "The lowest found, which DFT didn't confirm whole, so it has no rate. A lower one may exist.", "stages": [{"repeated": "So it was repeated in ωB97X-V, which gave any structure and vibrations here.", "no_saddle_in_DFT": "On the potential the free reactants can fall together into an intermediate with both the old and the new bonds with no barrier. ωB97X-V single points at 16 places on that approach, from +18 to -97 kJ/mol over those molecules in their lowest spins (with the zero of the first run), rise by 55 kJ/mol, so there may be a barrier of up to about that, but a search from their top found no saddle of this reaction."}, {"repeated": "So it was repeated in ωB97X-V, which gave any structure and vibrations here.", "no_saddle_in_DFT": "The potential has one between an intermediate that of the reacting bonds has only the old Ru–F and the new Si–F and an intermediate with both the old and the new bonds. DFT converged one from it, but its descents didn't reach those minima.", "electronic_energy_of_the_potentials_saddle_over_the_free_reactants_kJ_mol": {"ωB97M-V": -104.8, "PW6B95-D3(BJ)": -92.9, "PBE0-D3(BJ)": -62.0, "r²SCAN-D4": -23.4, "range": "81.4 kJ/mol, 115% of their mean size", "signs": "agree"}}, {"saddle_between": "an intermediate that of the reacting bonds has only the old Ru–F and the new Si–F and the products' complex, by descents in DFT", "imaginary_mode_cm-1": "25i", "enthalpy_over_the_free_reactants_at_298_K_kJ_mol": {"ωB97M-V": -100.6, "PW6B95-D3(BJ)": -74.9, "PBE0-D3(BJ)": -43.5, "r²SCAN-D4": -4.1, "range": "96.5 kJ/mol, 173% of their mean size", "signs": "agree"}, "of_which_zero_point_kJ_mol": 1.4, "entropy_at_298_K_J_mol_K": -154.4, "parting": ["Ru–F 2.18 Å, order 0.22", "Si–I 3.91 Å, order 0.04"], "forming": ["Ru–I 3.95 Å, order 0.03", "Si–F 1.66 Å, order 0.81"], "charge_on_the_first_reactants_atoms_e": -0.27, "spin_on_them": 2.05, "structure_Å": "Ru 0.00 0.00 0.00; F 0.12 2.16 0.26; F -1.79 0.15 0.47; F -0.10 -1.82 -0.15; F -0.28 0.47 -1.75; F 1.82 0.03 0.04; I 0.28 4.08 -2.39; Si -0.85 3.31 -0.45; H -2.12 2.63 -0.76; H -0.94 4.37 0.56; I -2.07 1.71 2.90"}], "lowest_complexes_found": [{"what": "an intermediate with both the old and the new bonds", "enthalpy_over_the_free_reactants_at_298_K_kJ_mol": {"ωB97M-V": -109.4, "PW6B95-D3(BJ)": -99.0, "PBE0-D3(BJ)": -67.6, "r²SCAN-D4": -42.1, "range": "67.3 kJ/mol, 85% of their mean size", "signs": "agree"}, "entropy_at_298_K_J_mol_K": -151.1, "parting": ["Ru–F 2.30 Å, order 0.17", "Si–I 2.46 Å, order 0.97"], "forming": ["Ru–I 2.84 Å, order 0.44", "Si–F 1.64 Å, order 0.91"], "charge_on_the_first_reactants_atoms_e": -0.48, "spin_on_them": 2.05}, {"what": "an intermediate that of the reacting bonds has only the old Ru–F and the new Si–F", "enthalpy_over_the_free_reactants_at_298_K_kJ_mol": {"ωB97M-V": -119.9, "PW6B95-D3(BJ)": -97.4, "PBE0-D3(BJ)": -62.5, "r²SCAN-D4": -27.0, "range": "92.9 kJ/mol, 121% of their mean size", "signs": "agree"}, "entropy_at_298_K_J_mol_K": -151.2, "parting": ["Ru–F 2.32 Å, order 0.17", "Si–I 3.88 Å, order 0.05"], "forming": ["Ru–I 4.27 Å, order 0.00", "Si–F 1.63 Å, order 0.94"], "other_bonds_between_the_two": ["Ru–I 2.80 Å, order 0.49"], "charge_on_the_first_reactants_atoms_e": -0.46, "spin_on_them": 2.04}]}], "run_times": ["search over shapes, conformers and spins, with the learned potential OrbMol-v2, 4 runs (5 to 6 atoms): 8 to 32 s each on 4 vCPUs (AMD EPYC, Intel Xeon).", "ωB97X-D3(BJ) relaxations and vibrations, and single points in four functionals, in PySCF, 2 runs (6 atoms): 4,537 to 7,645 s each on 16 vCPUs (AMD EPYC).", "ωB97X-D3(BJ) relaxations and vibrations, and single points in four functionals, in PySCF, 2 runs (5 atoms): 83 to 118 s each on 4 vCPUs (AMD EPYC, Intel Xeon).", "search for a reaction's path, with the learned potential OrbMol-v2, 2 runs (11 atoms): 175 to 381 s each on 16 vCPUs (AMD EPYC).", "ωB97X-D3(BJ) single points along a path, and a saddle search from its top, in PySCF (11 atoms): 17,521 s on 16 vCPUs (Intel Xeon).", "ωB97X-V single points along a path, and a saddle search from its top, in PySCF (11 atoms): 10,206 s on 32 vCPUs (Intel Xeon).", "ωB97X-D3(BJ) saddle search and vibrations, and single points in four functionals, in PySCF, 2 runs (11 atoms): 6,035 to 8,065 s each on 16 vCPUs (AMD EPYC).", "ωB97X-V saddle search and vibrations, and single points in four functionals, in PySCF (11 atoms): 8,925 s on 32 vCPUs (Intel Xeon).", "ωB97X-D3(BJ) relaxation of a complex, in PySCF (11 atoms): 5,977 s on 16 vCPUs (AMD EPYC).", "ωB97X-D3(BJ) relaxation of a complex, its vibrations, and single points in four functionals, in PySCF, 2 runs (11 atoms): 2,643 to 3,136 s each on 16 vCPUs (AMD EPYC, Intel Xeon).", "CCSD(T) in a triple-zeta basis, and MP2 in that and a quadruple-zeta one, in PySCF, 2 runs (6 atoms): 1,750 to 4,271 s each on 16 vCPUs (AMD EPYC).", "CCSD(T) in a triple-zeta basis, and MP2 in that and a quadruple-zeta one, in PySCF (5 atoms): 122 s on 8 vCPUs (AMD EPYC).", "CCSD(T) in a triple-zeta basis, and MP2 in that and a quadruple-zeta one, in PySCF (5 atoms): 98 s on 4 vCPUs (AMD EPYC)."]}